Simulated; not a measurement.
{"formula": "Cm2SiI2", "space_group": "P-3m1", "property": "band gap", "method": {"name": "HSE06, without phonons or spin–orbit coupling", "program": "dft"}, "notes": ["HSE06 exaggerates a metal's splitting of the spins, and can make a half-metal of one that really has no such gap, or no moments.", "The calculation keeps the crystal's symmetry, so it could miss a gap that needs orbitals or charges to order, or atoms to pair.", "The remaining notes are on the crystal's structure and ground state.", "Nearly all the compounds of Cm from which the hull is built are copies of like elements' compounds, so a missing competing phase is likelier than usual.", "Without a U, r²SCAN+rVV10 can turn an insulating oxide or halide with moments into a metal."], "caution": "Some of these results are doubtful; see the notes after them.", "structure": {"cell": {"a": 4.259, "c": 10.719}, "sites": [["Cm", "2d", "1/3", "2/3", 0.1488], ["Si", "1a", 0, 0, 0], ["I", "2d", "1/3", "2/3", 0.6608]], "relaxed_in": "r²SCAN+rVV10", "starting_structure": "a guess, made by putting other elements into another crystal's structure, with its cell estimated from like compounds, by learned potentials and a fit to DFT's volumes"}, "values": {"band_gap_eV": 0.0, "gap_of_one_spin_eV": 1.07}, "ground_state": {"method": "r²SCAN+rVV10", "program": "dft", "energy_above_hull_meV_per_atom": 0, "band_gap_eV": 0.0, "band_gap_with_spin_orbit_eV": 0.0, "magnetic_order": "ferromagnetic", "kind_of_order_is_decided_in_this_method": false}, "notes_on_the_results": {"notes": ["The valence and conduction bands overlap, by at least 0.26 eV.", "It is a half-metal in HSE06: the minority spin has a gap of 1.07 eV, with the Fermi level about 0.4 eV above the gap's lower edge.", "In r²SCAN+rVV10 it is a half-metal too.", "The remaining notes are on the crystal's structure and ground state.", "The magnetic order is undecided, since the lowest states are too close to rank with confidence.", "r²SCAN+rVV10 can choose the wrong magnetic order in a metal."], "on_the_method": {"known_error": "In our tests HSE06 and r²SCAN disagreed on which magnets are half-metals, as on Co₂MnSi and Co₂FeSi, and we have no test of one spin's gap against measurement."}}, "run_times": {"this_property": ["HSE06 single point with band energies, 2 runs (5 atoms, 144 k-points, bands at 4 k-points, spin-polarised): 93 s to 2.1 min each on 16 vCPUs (AMD EPYC).", "PBEsol+U single point, 3 runs (5 atoms, 36 k-points, spin-polarised): 6 to 12 s each on 4 vCPUs (Intel Xeon), summing to 26 s.", "PBEsol+U search for the lowest filling of the orbitals (5 atoms, 36 k-points, spin-polarised, light settings): 8 s on 4 vCPUs (Intel Xeon).", "Together these used 60 vCPU-minutes."]}}